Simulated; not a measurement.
{"property": "how strain changes a point defect's energies", "host": "polar orthorhombic HfO2", "formula": "HfO2", "defect": "C on a site of O paired with N on a site of O", "symbol": "C_O–N_O", "method": "Plane-wave PAW DFT, in a supercell of 144 sites with one k-point away from Γ, Gaussian smearing of 0.01 eV and no symmetry, at 0 K and without vibrations, dispersion or spin–orbit coupling. Each charge starts from its own lowest site, structure and spin, which a search of many sites, rebonded shapes and random moves had found in r²SCAN and HSE06, without strain and with an older build. HSE06 relaxed the atoms to 0.005 eV/Å without strain, and to 0.01 at each strain of the series. DD-r²SCAN and r²SCAN each moved the atoms again, without strain. Each method has its own lattice and elastic constants, and its cutoff's middle is 510 eV in HSE06, 570 eV in DD-r²SCAN and 570 eV in r²SCAN. DD-r²SCAN is a dielectric-dependent global hybrid on r²SCAN, whose 21.2% of exact exchange is the inverse of r²SCAN's optical permittivity. Each relaxed cell was searched for lower electronic states, with an open shell's net spin held. A strained one starts from the unstrained structure and magnetic order, so another form may come lower under strain. Dipoles come from the stress less the perfect supercell's, averaged over the defect's own symmetry. Charged formation energies have Kumagai and Oba's correction, with r²SCAN's static permittivity and its slope in the strain. Their dipoles take the band edge's own slope, in place of the program's estimated offset.", "known_error": "Against measurements, and as a share of their mean size, HSE06 missed the volumes of 12 dopants in Si, Ge, GaAs and diamond by 20% on average, the pressure shifts of 16 levels in Si, Ge, GaAs and InP by 19%, and the traceless dipoles of 6 defects in Si and diamond by 26%, with every clear sign right. Most of those levels' shifts are largely the band's own. No other host was checked, and so no oxide or nitride.", "definitions": "Strain and stress are positive in tension. The conventional cell's a lies along x and its b in the plane of x and y, and tensors are listed as xx, yy, zz, yz, xz and xy. The elastic dipole is minus the formation energy's slope in the strain, with the atoms' chemical potentials fixed. The relaxation volume is that energy's slope in the pressure, where 1 Å³ is 6.24 meV/GPa. It's the crystal's change of volume at a fixed number of sites. An atom's listed neighbours are only its nearest, and may leave out bonds that are over about a tenth longer. A charged defect's values depend on where its electrons go, and have the Fermi level tied to the valence band's top unless they name the conduction band. Where a strain splits either edge, dipoles and slopes take its mean, while the series takes the highest valence state and the lowest conduction one. Under biaxial strain the crystal is a film on the named plane with a free face, and under uniaxial stress a bar along the named direction with free sides, both by linear elasticity. The values hold only for the printed form and its copies under the host's symmetry. Any form on an unlike site or along an unlike bond wasn't strained, though it can lie close in energy and have slopes of the other sign.", "notes": ["By the search it can also take the charge -3, -1 and +5, at which it wasn't strained.", "All the methods share a supercell and k-point that needn't have the host's symmetry. Where an unpaired electron has nearly equal orbitals to choose from, that can pick one or turn the dipole."], "host_crystal": {"space_group": "Pca2_1", "a_b_c_Å": {"HSE06": [5.245, 5.034, 5.061], "DD-r²SCAN": [5.226, 5.017, 5.043], "r²SCAN": [5.246, 5.03, 5.059]}, "volume_per_atom_Å3": {"HSE06": 11.14, "DD-r²SCAN": 11.02, "r²SCAN": 11.12}, "bulk_modulus_GPa": {"HSE06": 222, "DD-r²SCAN": 235, "r²SCAN": 223}, "elastic_constants_in_HSE06_GPa": {"C11": 384, "C12": 146, "C13": 108, "C22": 425, "C23": 134, "C33": 416, "C44": 100, "C55": 93, "C66": 137}, "band_gap_eV": {"HSE06": 6.09, "DD-r²SCAN": 6.9, "r²SCAN": 4.94}, "gap_under_pressure_meV_per_GPa": {"HSE06": 8.8, "DD-r²SCAN": 11.3, "r²SCAN": 11.1}, "dipole_to_add_per_unit_charge_for_the_conduction_band_in_HSE06_eV": [-0.1, 2.9, 3.4, 0.0, 0.0, 0.0]}, "states": [{"charge": 3, "net_spin_μB": 0, "structure_in_HSE06": {"point_group_within_0.1_Å": "1", "in_words": "One C lies between the sites, with 1 N at 1.27 Å, 1 O at 1.41 Å and 1 Hf at 2.31 Å. One N has 1 C at 1.27 Å, 1 Hf at 2.14 Å and 1 Hf at 2.30 Å, and lies 0.40 Å from a site of O, which in the perfect crystal has 3 neighbours at a mean 2.10 Å. A site of O, which in the perfect crystal has 3 neighbours at a mean 2.10 Å, is empty, with 3 Hf at 2.25 to 2.38 Å from its middle. The host's other largest moves are O by 0.36 Å.", "nearest_atoms_Å": ["C 0.07 -0.47 0.05", "N -1.15 -0.11 -0.02", "O 0.38 -1.72 -0.53", "Hf -0.76 1.79 0.87", "Hf 2.13 -1.19 0.82", "Hf 1.66 1.67 -1.99", "Hf -1.09 -1.13 -2.08"]}, "Bader_charges_and_volumes_in_HSE06": "C +0.77 e and 8.8 Å³; N -1.60 e and 12.2 Å³; the perfect host's Hf +2.78 e and 9.7 Å³; the perfect host's O -1.39 e and 11.9 Å³", "elastic_dipole_eV": {"HSE06": [12.4, 4.1, 14.0, 3.4, -0.1, 1.1], "DD-r²SCAN": [12.0, 3.4, 13.7, 3.6, -0.1, 1.1], "r²SCAN": [11.8, 3.8, 13.3, 3.4, -0.2, 1.0]}, "relaxation_volume_Å3": {"HSE06": 7.6, "DD-r²SCAN": 6.9, "r²SCAN": 7.2}, "relaxation_volume_with_the_Fermi_level_at_the_conduction_band_Å3": {"HSE06": 11.9, "DD-r²SCAN": 12.3, "r²SCAN": 12.5}, "slopes_of_the_formation_energy": {"meV_per_%_of_biaxial_strain": {"(0 0 1)": {"HSE06": -83, "DD-r²SCAN": -72, "r²SCAN": -76}}, "meV_per_%_of_strain_under_uniaxial_stress": {"[1 0 0]": {"HSE06": -89, "DD-r²SCAN": -86, "r²SCAN": -83}}}}, {"charge": 1, "net_spin_μB": 0, "structure_in_HSE06": {"point_group_within_0.1_Å": "1", "in_words": "One C has 1 N at 1.32 Å and 2 Hf at 2.18 to 2.20 Å, and lies 0.75 Å from a site of O, which in the perfect crystal has 4 neighbours at a mean 2.18 Å. One N has 1 C at 1.32 Å and 2 Hf at 2.15 to 2.20 Å, and lies 0.50 Å from a site of O, which in the perfect crystal has 4 neighbours at a mean 2.18 Å. The host's other largest moves are Hf by 0.36 Å.", "nearest_atoms_Å": ["C -0.11 -0.08 -0.64", "N 0.12 0.08 0.64", "Hf 1.73 -1.12 -0.12", "Hf -1.36 1.59 0.04"]}, "Bader_charges_and_volumes_in_HSE06": "C -0.24 e and 10.8 Å³; N -1.57 e and 11.9 Å³", "elastic_dipole_eV": {"HSE06": [16.2, 10.7, -5.1, -5.4, -1.5, -5.1], "DD-r²SCAN": [16.7, 10.9, -5.5, -5.4, -1.1, -5.5], "r²SCAN": [15.8, 10.5, -5.7, -5.1, -1.4, -5.5]}, "relaxation_volume_Å3": {"HSE06": 5.3, "DD-r²SCAN": 4.8, "r²SCAN": 4.8}, "relaxation_volume_with_the_Fermi_level_at_the_conduction_band_Å3": {"HSE06": 6.7, "DD-r²SCAN": 6.7, "r²SCAN": 6.6}, "slopes_of_the_formation_energy": {"meV_per_%_of_biaxial_strain": {"(0 0 1)": {"HSE06": -299, "DD-r²SCAN": -309, "r²SCAN": -297}}, "meV_per_%_of_strain_under_uniaxial_stress": {"[1 0 0]": {"HSE06": -139, "DD-r²SCAN": -143, "r²SCAN": -137}}}}, {"charge": 0, "net_spin_μB": 1, "structure_in_HSE06": {"point_group_within_0.04_Å": "1", "in_words": "One C has 1 N at 1.44 Å and 2 Hf at 2.17 to 2.19 Å, and lies 0.58 Å from a site of O, which in the perfect crystal has 4 neighbours at a mean 2.18 Å. One N has 1 C at 1.44 Å and 2 Hf at 2.13 to 2.16 Å, and lies 0.53 Å from a site of O, which in the perfect crystal has 4 neighbours at a mean 2.18 Å. The largest moments, in μB, are 0.43 on C and 0.15 on N.", "nearest_atoms_Å": ["C -0.06 -0.03 -0.72", "N 0.07 0.03 0.72", "Hf 1.73 -1.07 -0.04", "Hf -1.31 1.57 0.09"]}, "Bader_charges_and_volumes_in_HSE06": "C -0.81 e and 11.6 Å³; N -1.52 e and 11.9 Å³", "elastic_dipole_eV": {"HSE06": [14.2, 11.2, -11.6, -2.8, -0.8, -5.4], "DD-r²SCAN": [15.0, 11.8, -12.0, -2.9, -0.5, -5.6], "r²SCAN": [14.1, 11.1, -11.6, -2.8, -0.8, -5.4]}, "relaxation_volume_Å3": {"HSE06": 3.2, "DD-r²SCAN": 3.0, "r²SCAN": 3.0}, "slopes_of_the_formation_energy": {"meV_per_%_of_biaxial_strain": {"(0 0 1)": {"HSE06": -322, "DD-r²SCAN": -339, "r²SCAN": -321}}, "meV_per_%_of_strain_under_uniaxial_stress": {"[1 0 0]": {"HSE06": -129, "DD-r²SCAN": -135, "r²SCAN": -128}}}}], "levels": [{"transition": "(+3/+1)", "notes": ["These charges' lowest forms are different centres, on unlike sites, along unlike axes or with their parts exchanged. So this level and its shifts hold only if the defect can move from one to the other."], "above_the_valence_band_eV": {"HSE06": 2.9, "DD-r²SCAN": 3.27, "r²SCAN": 2.05}, "growth_of_its_distance_from_the_valence_band_meV_per_GPa": {"HSE06": -7, "DD-r²SCAN": -6, "r²SCAN": -7}, "growth_of_its_distance_from_the_conduction_band_meV_per_GPa": {"HSE06": 16, "DD-r²SCAN": 18, "r²SCAN": 18}}, {"transition": "(+1/0)", "above_the_valence_band_eV": {"HSE06": 3.51, "DD-r²SCAN": 3.85, "r²SCAN": 2.68}, "growth_of_its_distance_from_the_valence_band_meV_per_GPa": {"HSE06": -13, "DD-r²SCAN": -11, "r²SCAN": -11}, "growth_of_its_distance_from_the_conduction_band_meV_per_GPa": {"HSE06": 22, "DD-r²SCAN": 23, "r²SCAN": 22}}], "agreement_of_the_methods": "Each of the defect's volumes and slopes has 3 methods. Of the 15 that aren't close to zero, they agree on every sign, and their range is a median 6% of the largest size. They agree on the order of the charges' volumes.", "series_in_HSE06": {"hydrostatic_pressure": {"volume_change_%": [-1.5, 0.0, 1.5], "pressure_GPa": [3.48, 0.0, -3.15], "band_gap_eV": [6.121, 6.085, 6.062], "charge_+3": {"change_in_formation_energy_meV": [147, 0, -169], "the_same_at_the_conduction_band_meV": [254, 0, -239], "mean_distance_from_C_to_its_1_nearest_N_Å": [1.272, 1.273, 1.274], "mean_distance_from_N_to_its_1_nearest_C_Å": [1.272, 1.273, 1.274]}, "charge_+1": {"change_in_formation_energy_meV": [104, 0, -116], "the_same_at_the_conduction_band_meV": [139, 0, -139], "mean_distance_from_C_to_its_1_nearest_N_Å": [1.317, 1.316, 1.314], "mean_distance_from_N_to_its_1_nearest_C_Å": [1.317, 1.316, 1.314]}, "charge_0": {"change_in_formation_energy_meV": [66, 0, -68], "mean_distance_from_C_to_its_1_nearest_N_Å": [1.442, 1.443, 1.442], "mean_distance_from_N_to_its_1_nearest_C_Å": [1.442, 1.443, 1.442]}, "(+3/+1)_between_different_centres_above_the_valence_band_eV": [2.881, 2.902, 2.929], "(+1/0)_above_the_valence_band_eV": [3.477, 3.515, 3.562]}, "biaxial_strain_on_(0 0 1)": {"strain_%": [-2.0, -1.0, 0.0, 1.0, 2.0], "stress_GPa": [-10.51, -5.04, 0.0, 4.52, 8.34], "volume_change_per_unit_strain": 1.42, "band_gap_eV": [6.093, 6.098, 6.085, 6.081, 6.102], "rise_of_the_valence_top_beyond_its_mean_slope_meV": [17, -2, 0, -3, -18], "charge_+3": {"change_in_formation_energy_meV": [201, 73, 0, -95, -224], "the_same_at_the_conduction_band_meV": [224, 111, 0, -108, -174], "mean_distance_from_C_to_its_1_nearest_N_Å": [1.269, 1.271, 1.273, 1.274, 1.274], "mean_distance_from_N_to_its_1_nearest_C_Å": [1.269, 1.271, 1.273, 1.274, 1.274]}, "charge_+1": {"change_in_formation_energy_meV": [601, 294, 0, -303, -612], "the_same_at_the_conduction_band_meV": [608, 306, 0, -307, -595], "mean_distance_from_C_to_its_1_nearest_N_Å": [1.325, 1.321, 1.316, 1.311, 1.306], "mean_distance_from_N_to_its_1_nearest_C_Å": [1.325, 1.321, 1.316, 1.311, 1.306]}, "charge_0": {"change_in_formation_energy_meV": [650, 324, 0, -317, -616], "mean_distance_from_C_to_its_1_nearest_N_Å": [1.452, 1.447, 1.443, 1.437, 1.43], "mean_distance_from_N_to_its_1_nearest_C_Å": [1.452, 1.447, 1.443, 1.437, 1.43]}, "(+3/+1)_between_different_centres_above_the_valence_band_eV": [3.102, 3.012, 2.902, 2.798, 2.708], "(+1/0)_above_the_valence_band_eV": [3.563, 3.545, 3.515, 3.5, 3.51]}, "uniaxial_stress_along_[1 0 0]": {"strain_%": [-1.0, 0.0, 1.0], "stress_GPa": [-3.36, 0.0, 3.11], "volume_change_per_unit_strain": 0.54, "band_gap_eV": [6.071, 6.085, 6.102], "charge_+3": {"change_in_formation_energy_meV": [84, 0, -90], "the_same_at_the_conduction_band_meV": [40, 0, -40], "mean_distance_from_C_to_its_1_nearest_N_Å": [1.273, 1.273, 1.273], "mean_distance_from_N_to_its_1_nearest_C_Å": [1.273, 1.273, 1.273]}, "charge_+1": {"change_in_formation_energy_meV": [135, 0, -141], "the_same_at_the_conduction_band_meV": [121, 0, -124], "mean_distance_from_C_to_its_1_nearest_N_Å": [1.317, 1.316, 1.314], "mean_distance_from_N_to_its_1_nearest_C_Å": [1.317, 1.316, 1.314]}, "charge_0": {"change_in_formation_energy_meV": [128, 0, -128], "mean_distance_from_C_to_its_1_nearest_N_Å": [1.445, 1.443, 1.441], "mean_distance_from_N_to_its_1_nearest_C_Å": [1.445, 1.443, 1.441]}, "(+3/+1)_between_different_centres_above_the_valence_band_eV": [2.928, 2.902, 2.877], "(+1/0)_above_the_valence_band_eV": [3.508, 3.515, 3.527]}}, "run_times": ["HSE06 relaxation and search for lower states of the perfect supercell, in the DFT code (144 atoms): 43 s on one H200.", "HSE06 relaxation and search for lower states, in the DFT code, 3 runs (144 atoms): 1,294 to 3,459 s each on 16 vCPUs (AMD EPYC, AMD EPYC 9755).", "HSE06 relaxations and searches for lower states under strain of the perfect supercell, in the DFT code, 3 runs (144 atoms): 71 to 142 s each on one H200.", "HSE06 relaxations and searches for lower states under strain, in the DFT code, 3 runs (144 atoms): 14,729 to 21,747 s each on 16 vCPUs (AMD EPYC, Intel Xeon).", "DD-r²SCAN relaxation and search for lower states of the perfect supercell, in the DFT code (144 atoms): 57 s on one H100.", "DD-r²SCAN relaxation and search for lower states, in the DFT code, 3 runs (144 atoms): 63 to 67 s each on one H100.", "r²SCAN relaxation and search for lower states of the perfect supercell, in the DFT code (144 atoms): 171 s on 16 vCPUs (AMD EPYC).", "r²SCAN relaxation and search for lower states, in the DFT code, 3 runs (144 atoms): 172 to 538 s each on 16 vCPUs (AMD EPYC, AMD EPYC 9755, Intel Xeon)."]}